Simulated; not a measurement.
{"title": "F dissolved in Co, between its sites and at its vacancies", "series": ["F in elemental metals, at vacancies", "F in elemental metals, between the sites", "Light impurities in Co, at vacancies", "Light impurities in Co, between the sites"], "method": "Plane-wave PAW DFT in VASP 6.6.1, in a neutral periodic cell of the ideal crystal, of fixed size, with no spin–orbit coupling. The crystal is treated as wholly ferromagnetic, even above its Curie point, and RPBE leads since r²SCAN overstates such metals' magnetism. No other magnetic order was tried. The learned potentials PET-MAD-S 1.6 and PET-OMAD-S 1.0 proposed structures and shaped the optimiser's steps, and give none of the values. RPBE relaxed them with quicker settings: a coarse 3×3×2 k-mesh, a smearing of 0.2 eV, a cutoff of 400 eV, and softer PAW datasets, some with fewer semicore shells. Those also gave the guest's force constants, by central differences with the host held still. Its final energies are single points at 500 eV, with the recommended or harder datasets, on a 6×6×5 mesh in the coarse mesh's density (Harris's energy), extrapolated from a smearing of 0.1 eV to none. For those each structure was given any symmetry that it had within 0.1 Å, and stretched to those datasets' lattice, which was relaxed at 800 eV. r²SCAN and PBEsol gave single points at those structures on the coarse mesh, stretched to each one's own lattice, and take RPBE's correction for the mesh and its force constants. Each relaxed its own gases and elements.", "search": "Each potential relaxed the guest from starts all over the crystal and within 2.8 Å of each vacancy, and shook the lowest forms. RPBE screened the unlike low ones by single points, and relaxed the likeliest. A lower form can be missed, and the guest meets no other defect or guest. Twenty random cases were searched again, harder and from another seed but with the same potentials. They gave no lower interstitial, and one trap that was 0.04 eV lower. ", "definitions": "A solution energy is that of putting one guest atom in the crystal, in the lowest form found, and is positive where that costs energy. It's static unless it has the zero-point energies, of the guest and the gas alone. At a vacancy the guest may take the empty site or lie beside it, and the removed atom joins the host. A binding energy is that gained when an interstitial guest meets a vacancy that is already there. A solubility is the guests per host atom in equilibrium with 1 bar of each named gas, for an ideal gas and guests that don't meet. Above about −2 it only says how far the guest's activity must fall for the solution to be dilute, and any compound that the guest forms with the host would cap it. Values at a temperature count the guest's own harmonic vibrations and its equivalent places, but not the host's vibrations, expansion, melting or changes of phase, which can be worth a decade or two. A relaxation volume is the defect's swelling of the crystal at a fixed shape: the rise in the cell's pressure times its volume, over the bulk modulus for an even scaling of the perfect crystal. A free crystal's can differ much where the crystal is anisotropic or its atoms shift under pressure, and a small one even in sign. The strain energy is roughly what the even swelling would release, and hasn't been taken off.", "known_errors": "We found no sound measurement for this sort of guest and host, so these values are unchecked. In tests, a still finer mesh moved solution and binding energies by up to 0.07 eV (6%) in eight cases, harder datasets at 600 eV by up to 0.04 eV (1%) in six, and a self-consistent density moved five solution energies by up to 0.03 eV (1%). Seventeen metals' vacancies were within 3% of a second program's. The fine mesh's own correction can be 0.6 eV (20 to 60%), so the other methods, which borrow it, aren't wholly independent. The cell's size wasn't tested. Relaxation volumes come from the coarse mesh, and were up to 12% off for five interstitials, and probably about 20% for copper's vacancy, though one doubtful test gave 50%.", "host": {"name": "Co", "structure": "hexagonal close-packed", "space_group": "P6_3/mmc (194)", "RPBE lattice constants, Å": [2.516, 2.516, 4.067], "RPBE bulk modulus, under a uniform stretch with no relaxation, GPa": 189, "supercell": "96 sites, about 10 Å or more from their images", "moment, μB per atom": {"RPBE": 1.67, "r²SCAN": 1.8, "PBEsol": 1.56}}, "forms": {"as an interstitial": {"solution energy, eV": {"from F₂ gas": {"static": {"RPBE": 1.64, "r²SCAN": 0.97, "PBEsol": 1.84}, "with zero-point energies": {"RPBE": 1.67, "r²SCAN": 1.01, "PBEsol": 1.87}}, "from HF, leaving H₂": {"static": {"RPBE": 4.33, "r²SCAN": 3.79, "PBEsol": 4.64}, "with zero-point energies": {"RPBE": 4.29, "r²SCAN": 3.76, "PBEsol": 4.59}}}, "agreement": "RPBE, r²SCAN and PBEsol put the static solution energy from F₂ gas from 0.97 to 1.84 eV, a spread of 53% of RPBE's value.", "log₁₀ of the solubility in this form": {"under F₂": {"100 °C": {"RPBE": -26.8, "r²SCAN": -17.6, "PBEsol": -29.6}, "400 °C": {"RPBE": -16.7, "r²SCAN": -11.5, "PBEsol": -18.3}, "800 °C": {"RPBE": -12.0, "r²SCAN": -8.7, "PBEsol": -13.0}}, "under HF and H₂": {"100 °C": {"RPBE": -62.6, "r²SCAN": -55.0, "PBEsol": -66.7}, "400 °C": {"RPBE": -36.7, "r²SCAN": -32.4, "PBEsol": -39.0}, "800 °C": {"RPBE": -24.6, "r²SCAN": -21.9, "PBEsol": -26.1}}}, "RPBE's lowest form": {"form": "The guest lies 1.77 Å from the nearest site, which is one of Co.", "guest's nearest atoms' distances, Å": {"Co": [2.03, 2.03, 2.03, 2.03, 2.03, 2.03]}, "guest's Bader charge, e": -0.78, "guest's Bader volume, Å³": 7.6, "guest's moment, μB": 0.1, "change in the cell's moment, μB": 0.5, "quanta of the guest's vibrations, meV": [38, 44, 44], "relaxation volume, Å³": 14.8, "strain energy of the fixed cell, eV": 0.12, "atoms around the guest (x y z from it, Å)": "Co 0.00 1.67 -1.16; Co -1.45 -0.84 -1.16; Co 1.45 -0.84 -1.16; Co -1.45 0.84 1.16; Co 1.45 0.84 1.16; Co 0.00 -1.67 1.16; Co -2.54 1.47 -1.03; Co 2.54 1.47 -1.03; Co 0.00 -2.94 -1.03; Co 0.00 2.94 1.03; Co 2.54 -1.47 1.03; Co -2.54 -1.47 1.03; Co 0.00 1.46 3.07; Co -1.26 -0.73 3.07; Co 1.26 -0.73 3.07; Co -1.26 0.73 -3.07; Co 1.26 0.73 -3.07; Co 0.00 -1.46 -3.07"}, "other low forms": [{"static energy over that form, eV": {"RPBE": 0.09, "r²SCAN": -0.02, "PBEsol": 0.16}, "in RPBE": {"form": "The guest lies 1.49 Å from the nearest site, which is one of Co.", "guest's nearest atoms' distances, Å": {"Co": [1.91, 1.92, 1.92, 1.92]}, "guest's Bader charge, e": -0.72, "guest's Bader volume, Å³": 7.7, "guest's moment, μB": 0.11, "change in the cell's moment, μB": 0.4, "quanta of the guest's vibrations, meV": [52, 52, 56], "relaxation volume, Å³": 16.3, "strain energy of the fixed cell, eV": 0.15, "atoms around the guest (x y z from it, Å)": "Co 0.00 0.00 -1.91; Co 1.54 -0.89 0.71; Co -1.54 -0.89 0.71; Co 0.00 1.78 0.71; Co 0.00 0.00 2.65; Co 2.53 0.00 -1.51; Co -2.53 0.00 -1.51; Co -1.26 2.20 -1.51; Co 1.26 2.20 -1.51; Co 1.27 -2.19 -1.51; Co -1.27 -2.19 -1.51; Co 2.54 1.47 0.55; Co -2.54 1.47 0.55; Co 0.00 -2.94 0.55"}}]}, "at a vacancy": {"lone vacancy's formation energy, eV": {"RPBE": 1.8, "r²SCAN": 1.81, "PBEsol": 2.15}, "solution energy, with the making of the vacancy, eV": {"from F₂ gas": {"static": {"RPBE": 0.74, "r²SCAN": 0.03, "PBEsol": 0.93}, "with zero-point energies": {"RPBE": 0.74, "r²SCAN": 0.03, "PBEsol": 0.93}}, "from HF, leaving H₂": {"static": {"RPBE": 3.44, "r²SCAN": 2.86, "PBEsol": 3.73}, "with zero-point energies": {"RPBE": 3.36, "r²SCAN": 2.77, "PBEsol": 3.64}}}, "binding energy, eV": {"static": {"RPBE": 2.7, "r²SCAN": 2.74, "PBEsol": 3.07}, "with zero-point energies": {"RPBE": 2.73, "r²SCAN": 2.79, "PBEsol": 3.1}}, "agreement": "RPBE, r²SCAN and PBEsol put the static binding energy from 2.70 to 3.07 eV, a spread of 14% of RPBE's value.", "log₁₀ of the vacancies per host atom that would trap half of the guests": {"100 °C": {"RPBE": -37.7, "r²SCAN": -38.1, "PBEsol": -42.7}, "400 °C": {"RPBE": -21.4, "r²SCAN": -21.6, "PBEsol": -24.2}, "800 °C": {"RPBE": -13.8, "r²SCAN": -13.9, "PBEsol": -15.6}}, "log₁₀ of the solubility in this form, with vacancies in equilibrium": {"under F₂": {"100 °C": {"RPBE": -13.4, "r²SCAN": -3.8, "PBEsol": -15.9}, "400 °C": {"RPBE": -8.8, "r²SCAN": -3.5, "PBEsol": -10.2}, "800 °C": {"RPBE": -6.6, "r²SCAN": -3.3, "PBEsol": -7.5}}, "under HF and H₂": {"100 °C": {"RPBE": -49.1, "r²SCAN": -41.3, "PBEsol": -53.0}, "400 °C": {"RPBE": -28.8, "r²SCAN": -24.4, "PBEsol": -30.9}, "800 °C": {"RPBE": -19.2, "r²SCAN": -16.5, "PBEsol": -20.6}}}, "in RPBE": {"form": "The guest is on a site of Co, 0.53 Å from its centre.", "guest's nearest atoms' distances, Å": {"Co": [2.16, 2.16, 2.16, 2.62, 2.62, 2.62, 2.62, 2.62, 2.62]}, "guest's Bader charge, e": -0.71, "guest's Bader volume, Å³": 9.3, "guest's moment, μB": 0.12, "change in the cell's moment, μB": -0.5, "quanta of the guest's vibrations, meV": [18, 18, 25], "relaxation volume, Å³": 2.8, "strain energy of the fixed cell, eV": 0.0, "atoms around the guest (x y z from it, Å)": "Co 1.31 -0.76 -1.54; Co -1.31 -0.76 -1.54; Co 0.00 1.51 -1.54; Co 2.56 -0.01 0.55; Co -2.56 -0.01 0.55; Co -1.27 2.22 0.55; Co 1.27 2.22 0.55; Co 1.29 -2.21 0.55; Co -1.29 -2.21 0.55; Co 1.25 -0.72 2.57; Co -1.25 -0.72 2.57; Co 0.00 1.44 2.57; Co 2.53 1.46 -1.49; Co -2.53 1.46 -1.49; Co 0.00 -2.92 -1.49"}}}, "run_times": ["a perfect crystal, relaxed in r²SCAN in VASP, 2 runs (2 atoms): 189 to 415 s each on 32 vCPUs (AMD EPYC).", "a perfect crystal, relaxed in PBEsol in VASP, 2 runs (2 atoms): 140 to 154 s each on 32 vCPUs (AMD EPYC).", "a perfect crystal, relaxed in RPBE in VASP, 3 runs (2 atoms): 172 to 282 s each on 32 vCPUs (AMD EPYC).", "a reference gas, relaxed in r²SCAN in VASP, with its vibrations, 3 runs (2 atoms): 197 to 355 s each on 16 vCPUs (AMD EPYC, Intel Xeon).", "a reference gas, relaxed in PBEsol in VASP, with its vibrations, 3 runs (2 atoms): 142 to 195 s each on 16 vCPUs (AMD EPYC, Intel Xeon).", "a reference gas, relaxed in RPBE in VASP, with its vibrations, 3 runs (2 atoms): 90 to 153 s each on 16 vCPUs (AMD EPYC).", "single points in RPBE in VASP, with Bader charges by critic2, and RPBE's levels on the fine mesh, 6 runs (95 to 97 atoms): 3,977 to 8,254 s each on 32 vCPUs (AMD EPYC, Intel Xeon).", "a r²SCAN single point in VASP, on the coarse mesh, 6 runs (95 to 97 atoms): 3,938 to 9,660 s each on 16 vCPUs (AMD EPYC, Intel Xeon).", "a PBEsol single point in VASP, on the coarse mesh, 6 runs (95 to 97 atoms): 2,166 to 4,256 s each on 16 vCPUs (AMD EPYC, Intel Xeon).", "a search for forms and paths with the learned potential PET-MAD-S 1.6, which only proposes structures (97 atoms): 831 s on 8 vCPUs (AMD EPYC).", "a search for forms and paths with the learned potential PET-OMAD-S 1.0, which only proposes structures (97 atoms): 362 s on 8 vCPUs (AMD EPYC).", "the choice of the next runs, with any further paths from the learned potential PET-MAD-S 1.6, 8 runs: 1 to 250 s each on 4 vCPUs (AMD EPYC, Intel Xeon).", "a RPBE single point in VASP, to screen a proposed structure, 13 runs (96 to 97 atoms): 1,927 to 4,026 s each on 16 vCPUs (AMD EPYC, Intel Xeon).", "a RPBE relaxation in VASP, with the guest's force constants, 6 runs (96 to 97 atoms): 5,732 to 19,651 s each on 32 vCPUs (AMD EPYC, Intel Xeon).", "a RPBE search for a saddle in VASP, with the guest's force constants and a descent to its ends, 4 runs (97 atoms): 4,917 to 14,224 s each on 32 vCPUs (AMD EPYC, Intel Xeon).", "a search for single sites' forms with the learned potential PET-MAD-S 1.6, which only proposes structures (95 atoms): 180 s on 4 vCPUs (AMD EPYC).", "a search for single sites' forms with the learned potential PET-OMat-S 1.0, which only proposes structures (95 atoms): 127 s on 4 vCPUs (AMD EPYC).", "a RPBE relaxation in VASP (95 atoms): 3,149 s on 32 vCPUs (AMD EPYC).", "a search for the guest's forms at a vacancy with the learned potential PET-MAD-S 1.6, which only proposes structures (96 atoms): 325 s on 8 vCPUs (AMD EPYC).", "a search for the guest's forms at a vacancy with the learned potential PET-OMAD-S 1.0, which only proposes structures (96 atoms): 140 s on 8 vCPUs (AMD EPYC)."]}